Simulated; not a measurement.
{"formula": "Cs6Po2O", "space_group": "P-3m1", "property": "band gap", "method": {"name": "HSE06, without phonons or spin–orbit coupling, but for the values that name the coupling", "program": "dft", "known_error": "We have no test against measurement on compounds of Po or At, and in our tests on 56 of Tl, Pb or Bi, HSE06 without spin–orbit coupling missed the measured gap by 0.5 eV on average, and was usually too wide."}, "notes": ["The change that spin–orbit coupling makes to the gap is from HSE06 made self-consistent with it.", "In our tests on 16 gaps under 4 eV, HSE06 with the coupling was 0.2 eV narrower than measured on average, and it can be 1 eV narrower in an ionic crystal.", "The remaining notes are on the crystal's structure and ground state.", "Nearly all the compounds of Po from which the hull is built are copies of like elements' compounds, so a missing competing phase is likelier than usual."], "structure": {"cell": {"a": 8.211, "c": 6.621}, "sites": [["Cs", "6i", 0.1696, 0.8304, 0.2301], ["Po", "2d", "1/3", "2/3", 0.7479], ["O", "1a", 0, 0, 0]], "relaxed_in": "r²SCAN+rVV10", "starting_structure": "a guess, made by putting other elements into another crystal's structure, with its cell estimated from like compounds, by learned potentials and a fit to DFT's volumes"}, "values": {"band_gap_eV": 2.32, "gap_type": "indirect", "valence_top_at": "A", "conduction_bottom_at": "Γ", "least_direct_gap_eV": 2.37, "least_direct_gap_at": "Γ", "band_gap_with_spin_orbit_eV": 1.71, "least_direct_gap_with_spin_orbit_eV": 1.77}, "ground_state": {"method": "r²SCAN+rVV10", "program": "dft", "energy_above_hull_meV_per_atom": 0, "band_gap_eV": 1.85, "band_gap_with_spin_orbit_eV": 1.43, "magnetic_order": "none"}, "run_times": {"this_property": ["HSE06 single point with band energies, 2 runs (9 atoms): 20 s (36 k-points, bands at 4 k-points) and 22 s (12 k-points, bands at 1 k-point) on 16 vCPUs.", "HSE06+SOC single point with band energies (9 atoms, 12 k-points, bands at 1 k-point): 78 s on 16 vCPUs (AMD EPYC).", "Together these used 32 vCPU-minutes."]}}